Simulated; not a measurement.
{"formula": "Ta3FeAl2C", "space_group": "Fd-3m", "property": "Bader charges", "method": {"name": "r²SCAN, with Bader's analysis of the density", "program": "our DFT code", "known_error": "In our tests on over 100 crystals, our DFT code's and VASP's mean charges of an element differed by 0.01 e in the median, and by about 0.3 e at most, in perchlorates, where our DFT code's match a calculation with all the electrons."}, "notes": ["A Bader charge is not an oxidation state: in a salt it's usually smaller, and in an alloy it also counts how the atoms share the space.", "Our own script averages the atoms' charges, and gives any maximum of the density on a bond between two like atoms of a non-metal or metalloid to those atoms.", "Electrons between the atoms, as in an electride, count as an atom's unless the density has a maximum there.", "The values leave out spin–orbit coupling.", "The remaining notes are on the crystal's structure and ground state.", "r²SCAN can give a metal moments that are too large, or that the real one lacks, and can choose the wrong order."], "values": {"mean_charges_e": {"Ta": 0.94, "Fe": -2.53, "Al": 0.9, "C": -2.09}, "mean_basin_volumes_Å3": {"Ta": 15.1, "Fe": 21.2, "Al": 9.5, "C": 11.3}}, "structure": {"origin_choice": 2, "cell": {"a": 11.573}, "sites": [["Ta", "48f", 0.433, 0.125, 0.125], ["Fe", "16c", 0, 0, 0], ["Al", "32e", 0.2073, 0.2073, 0.2073], ["C", "16d", 0.5, 0.5, 0.5]], "relaxed_in": "r²SCAN", "starting_structure": "a guess, made by putting other elements into another crystal's structure, and relaxing or resizing it with learned potentials"}, "ground_state": {"method": "r²SCAN", "program": "our DFT code", "energy_above_hull_meV_per_atom": 0, "magnetic_order": "antiferromagnetic"}, "run_times": {"this_property": ["Our DFT code, r²SCAN single point with Bader charges (28 atoms, 6×6×6 k-mesh, spin-polarised): 98 s on 16 vCPUs (AMD EPYC)."]}}